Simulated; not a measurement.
{"formula": "NaLuPdO3", "space_group": "C2/m", "property": "effective masses", "method": {"name": "r²SCAN without spin–orbit coupling or phonons, as the bare bands' conductivity masses, averaged over each edge's carriers at 300 K", "program": "The DFT code and BoltzTraP2 26.3.1"}, "notes": ["A carrier's mass is the harmonic mean over directions.", "The distance to the next band is the least at one k-point, among the states within 0.1 eV of the edge.", "r²SCAN puts lutetium's filled 4f level too high, so it may form the valence top here or mix into it, where a real crystal's doesn't.", "Values are capped at 50 mₑ. A heavier mass is only rough, and the interpolation's noise can make it far too light.", "Coordinates of k are in the reciprocal axes of the conventional cell."], "caution": "Some of these results are doubtful; see the notes after them.", "structure": {"cell": {"a": 12.6, "b": 3.819, "c": 6.594, "beta": 104.91}, "sites": [["Na", "4i", 0.1527, 0, 0.0728], ["Lu", "4i", 0.1504, 0, 0.5824], ["Pd", "4i", 0.4954, 0, 0.7568], ["O", "4i", 0.005, 0, 0.296], ["O", "4i", 0.3271, 0, 0.6437], ["O", "4i", 0.3397, 0, 0.2073]], "relaxed_in": "r²SCAN", "starting_structure": "a guess, made by putting other elements into a structure that a learned potential had relaxed, and scaling its cell"}, "values": {"electron_mass_mₑ": 0.56, "electron_masses_by_direction_mₑ": {"along b": 0.19, "along a": 9.8, "normal to the ab plane": "over 50"}, "electron_density_of_states_mass_mₑ": 2.9, "effective_density_of_conduction_states_at_300_K_per_cm3": 1.2e+20, "conduction_bottom_at": "Γ", "distance_to_the_next_conduction_band_eV": 0.17, "hole_mass_mₑ": 1.2, "hole_masses_by_direction_mₑ": {"along c": 0.45, "along b": 2.7, "normal to the bc plane": "over 50"}, "hole_density_of_states_mass_mₑ": 6.1, "effective_density_of_valence_states_at_300_K_per_cm3": 3.8e+20, "valence_top_at": "near k = (0.77, 0.27, −0.01)", "distance_to_the_next_valence_band_eV": 0.27}, "ground_state": {"method": "r²SCAN", "program": "dft", "energy_above_hull_meV_per_atom": 110, "magnetic_order": "none"}, "notes_on_the_results": {"notes": ["Electrons, whose edge lies at Γ: 0.19 mₑ along b, 9.77 along a and 94 normal to the ab plane, with a harmonic mean of 0.56. Their density-of-states mass, with all bands and valleys, is 2.90 mₑ. At the edge's own wavevector, the next band lies 0.38 eV higher. Among the states within 0.1 eV of the edge, that vertical distance falls to about 0.17 eV.", "Holes, whose edge lies at a point near k = (0.77, 0.27, −0.01): 0.45 mₑ along c, 2.66 along b and 110 normal to the bc plane, with a harmonic mean of 1.15. Their density-of-states mass, with all bands and valleys, is 6.09 mₑ. At the edge's own wavevector, the next band lies 0.46 eV lower. Among the states within 0.1 eV of the edge, that vertical distance falls to about 0.27 eV.", "HSE06 puts the valence top near k = (0, 0.22, 0), so the holes' masses may differ from these.", "The gap of these bands, 0.95 eV, is well under HSE06's with spin–orbit coupling, 2.29, so a light band's mass is probably too light.", "The remaining notes are on the crystal's structure and ground state.", "In our tests on compounds of Rh, Ir, Pd, Pt or Au with oxygen or a halogen, so narrow a gap in r²SCAN was typically 45 to 65% narrower than HSE06's, which may itself be too wide."], "on_the_method": {"known_error": "These bands' gap is far from HSE06's, which our tests don't cover, and a light band's mass can then be off by a factor of two or more."}}, "run_times": {"this_property": ["r²SCAN single point with band energies, 5 runs (12 atoms, 144 k-points): from 6 s (bands at 320 k-points) to 26 s (bands at 300 k-points) on 16 vCPUs, summing to 80 s.", "r²SCAN single point with band energies (12 atoms, 144 k-points, bands at 1 k-point): 16 s on 4 vCPUs (Intel Xeon).", "BoltzTraP2, band interpolation and Boltzmann transport (12 atoms, 5 bands, 630 irreducible k-points): 10 s on 4 vCPUs (Intel Xeon).", "Together these used 23 vCPU-minutes."]}}